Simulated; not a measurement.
{"formula": "YMnNiC2", "space_group": "I-4m2", "property": "magnetic ground state among collinear orders", "method": {"name": "r²SCAN", "program": "dft", "known_error": "On metals of V to Ni other than oxides and halides in our tests, it told rightly whether a magnet has a net moment or is an antiferromagnet in 82 of 96, made strong magnets' net moments 14% too large on average, and gave moments to 13 of 22 that have no magnetic order. Its competing phases and elements may have used any of our builds. Put on one zero, their energies agreed within 0.13 meV per atom in nine of ten, but about one magnetic run in fifty ended in another state."}, "structure": {"cell": {"a": 3.374, "c": 9.964}, "sites": [["Y", "2a", 0, 0, 0], ["Mn", "2c", 0, 0.5, 0.25], ["Ni", "2d", 0, 0.5, 0.75], ["C", "4e", 0, 0, 0.3486]], "relaxed_in": "r²SCAN", "starting_structure": "a guess, made by putting other elements into a known structure and scaling its cell"}, "values": {"magnetic_order": "none", "kind_of_order_is_decided_in_this_method": true, "net_moment_μB_per_formula_unit": 0.0}, "ground_state": {"method": "r²SCAN", "program": "dft", "energy_above_hull_meV_per_atom": 255}, "notes_on_the_results": {"notes": ["No lower state came from starting with parallel or opposed spins. The first, coarse run had moments, which died in the relaxation."]}}